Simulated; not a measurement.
{"subject": "Diffusion of Al as an interstitial along the (11-22) twin boundary of TaN (WC type)", "series": ["Interstitials diffusing along the (11-22) twin boundary of TaN (WC type), in which the moving element changes", "Diffusion of Al as an interstitial along grain boundaries of TaN (WC type), in which the boundary changes"], "method": "Plane-wave PAW r²SCAN, at a cutoff of 510 eV, with no spin–orbit coupling, zero-point energy, tunnelling or entropy. The periodic cell has 208 sites and one defect, 9.7 Å from its images. Its size is fixed, as are the atoms at its second boundary, 14.3 Å away. The perfect crystal's cell has 128 sites, and meshes that are about as dense. The perfect crystal's lowest form was also relaxed in r²SCAN in a cell of 432 sites. That changes its lowest energy by -0.43 eV in r²SCAN, and the segregation energies count from there. PBEsol and RPBE take r²SCAN's change. The perfect crystal's barriers are still the smaller cell's. A learned potential proposed the defect's forms and the hops between them, some of several atoms at once, within about 4.5 Å of the boundary. An optimiser of ours then relaxed on r²SCAN's forces the forms that might be lowest, and the forms and saddles of the lowest routes, aiming at 0.03 eV/Å, on 4 k-points and with a Gaussian smearing of 0.25 eV. Those runs had no spin. Hops in which atoms pass from site to site in a ring round the cell were left out. Each relaxed hop was traced from end to end, in steps that move no atom by more than about 1 Å, so a short one may have no points but its ends and its top. No frequencies were calculated. Each energy is a single point on 24 k-points, with a search for lower electronic states, extrapolated from a smearing of 0.15 eV. There the program solves a few k-points and interpolates to the rest, and the search's trials take a coarser mesh. The other methods are such single points on r²SCAN's deciding structures, on 24 k-points, scaled to their own volume of TaN: PBEsol (480 eV, lengths × 0.9954) and RPBE (480 eV, lengths × 1.0098). Lengths, charges and moments are r²SCAN's. A route is a chain of hops that carries Al on without end, at least partly along the named direction, and its migration barrier is its highest point over that defect's lowest form. Each migration barrier counts from the lowest state in its own cell, so where the boundary binds the mover it can have a higher one than the crystal and still carry more.", "known_errors": "In random cases without a gap, a second search, twice as hard and on another potential, changed the easiest direction's value by 0.03 eV on average (2% of the mean value), and by over 0.1 eV in 4 of 32, and the other direction's by 0.02 eV on average (1% of the mean value), and by over 0.1 eV in 3 of 32. In tests, mostly of metals' grain boundaries, a new search in a cell of about twice the area changed the easiest direction's value by 0.15 eV on average (8% of the mean value), and by over 0.1 eV in 7 of 12, and the other direction's by 0.13 eV on average (6% of the mean value), and by over 0.1 eV in 3 of 11. One ordered boundary or interface at 0 K isn't a real one, which is more disordered and has many routes. ", "lab_check": "Too few measurements could be compared to pass or fail our migration barriers in conducting compounds. The mean error of r²SCAN was 1.56 eV for 3 loosely measured activation energies of guests in films of TiN (205% of their size, with all of ours too high). Such measurements disagree widely, and a film may have open gaps between its grains.", "clean_boundary": {"method": "r²SCAN", "crystal": "WC type", "disorientation_deg": 103.69, "energy_J_m2": 2.874, "excess_volume_A": 0.91, "work_of_separation_J_m2": 3.83, "roomiest_hole_radius_A": 2.39, "roomiest_hole_radius_in_the_bulk_A": 1.84, "repeat_in_coincidence_cells": 1, "found_by": "A search of 1,150 trials on interatomic potentials, ranked by the learned PET-MAD, varied the grains' slide, the boundary's number of atoms and its repeat, at the crystal's composition. r²SCAN relaxed the lowest candidates, and this is the lowest of those that ended soundly, or the simplest that ties with it."}, "in_the_perfect_crystal": [{"defect": "Al as an interstitial", "searched": {"PET-MAD": {"starts": 39, "forms": 6, "paths": 60}, "r²SCAN": {"forms": 3, "paths": 3, "further_tops_looked_at": 2}}, "forms": [{"form": "A", "Al": {"neighbours_A": {"N": [1.8, 1.8, 1.8]}, "next_atom_beyond_those_A": 2.38, "Voronoi_volume_A3": 8.1, "Bader_charge_e": 1.55}, "over_the_lowest_form_eV": {"r²SCAN": 0.0}}, {"form": "B", "Al": {"neighbours_A": {"N": [1.92, 1.92, 1.92], "Ta": [2.23, 2.27]}, "next_atom_beyond_those_A": 2.95, "Voronoi_volume_A3": 10.4, "Bader_charge_e": 2.26}, "atoms_between_sites": ["Al", "Ta", "Ta"], "host_atoms_well_off_their_sites": 2, "over_the_lowest_form_eV": {"r²SCAN": 0.95}}], "main_hops": [{"hop": 1, "between_forms": ["B", "B"], "atoms_that_move_A": [["Ta", 0.53]], "Ta_at_the_top": {"neighbours_A": {"N": [2.05, 2.15, 2.15, 2.37], "Ta": [2.31, 2.41]}, "next_atom_beyond_those_A": 2.85, "Voronoi_volume_A3": 11.4, "Bader_charge_e": 1.14, "moment_muB": 0.17}, "top_over_its_two_ends_eV": {"r²SCAN": [0.34, 0.34]}, "top_over_the_lowest_form_eV": {"r²SCAN": 1.29}}, {"hop": 2, "between_forms": ["B", "A"], "atoms_that_move_A": [["Al", 1.84], ["Ta", 1.41], ["Ta", 0.99]], "Al_at_the_top": {"neighbours_A": {"N": [1.76, 1.76]}, "next_atom_beyond_those_A": 2.27, "Voronoi_volume_A3": 9.8, "Bader_charge_e": 1.82}, "top_over_its_two_ends_eV": {"r²SCAN": [1.78, 2.73]}, "top_over_the_lowest_form_eV": {"r²SCAN": 2.73}}], "lowest_route_in_any_direction": {"hops_in_a_repeat": 3, "repeat_A": 2.94, "highest_hop": 2, "migration_barrier_eV": {"r²SCAN": 2.73, "PBEsol": 2.67, "RPBE": 2.27}}}], "at_the_boundary": [{"defect": "Al as an interstitial", "searched": {"PET-MAD": {"starts": 96, "forms": 24, "paths": 70}, "r²SCAN": {"forms": 3, "paths": 5}}, "forms": [{"form": "A", "Al": {"height_A": 0.45, "neighbours_A": {"N": [1.87, 2.14]}, "next_atom_beyond_those_A": 2.59, "Voronoi_volume_A3": 14.3, "Bader_charge_e": 1.59, "moment_muB": 0.0}, "atoms_between_sites": ["Al", "Ta"], "host_atoms_well_off_their_sites": 1, "over_the_lowest_form_eV": {"r²SCAN": 0.0}}, {"form": "B", "Al": {"height_A": 0.42, "neighbours_A": {"N": [1.9]}, "next_atom_beyond_those_A": 2.34, "Voronoi_volume_A3": 14.5}, "over_the_lowest_form_eV": {"r²SCAN": 0.13}}, {"form": "C", "Al": {"height_A": 0.32, "neighbours_A": {"N": [1.96]}, "next_atom_beyond_those_A": 2.5, "Voronoi_volume_A3": 14.9, "Bader_charge_e": 1.39}, "atoms_between_sites": ["Al", "Ta"], "host_atoms_well_off_their_sites": 1, "over_the_lowest_form_eV": {"r²SCAN": 1.73}}], "main_hops": [{"hop": 1, "between_forms": ["B", "B"], "atoms_that_move_A": [["Al", 2.43]], "Al_at_the_top": {"height_A": 0.35, "neighbours_A": {"N": [1.85]}, "next_atom_beyond_those_A": 2.51, "Voronoi_volume_A3": 15.3, "Bader_charge_e": 1.37}, "top_over_its_two_ends_eV": {"r²SCAN": [0.68, 0.68]}, "top_over_the_lowest_form_eV": {"r²SCAN": 0.81}}, {"hop": 2, "between_forms": ["B", "A"], "atoms_that_move_A": [["Ta", 1.82], ["Al", 1.46]], "Al_at_the_top": {"height_A": 0.24, "neighbours_A": {"N": [2.03, 2.36, 2.73], "Ta": [2.47, 2.54, 2.64, 2.66]}, "next_atom_beyond_those_A": 2.77, "Voronoi_volume_A3": 13.8, "Bader_charge_e": 1.3}, "top_over_its_two_ends_eV": {"r²SCAN": [1.46, 1.59]}, "top_over_the_lowest_form_eV": {"r²SCAN": 1.59}}, {"hop": 3, "between_forms": ["C", "B"], "atoms_that_move_A": [["Ta", 1.73]], "Ta_at_the_top": {"height_A": 0.08, "neighbours_A": {"N": [2.1, 2.27]}, "next_atom_beyond_those_A": 2.51, "Voronoi_volume_A3": 15.9}, "top_over_its_two_ends_eV": {"r²SCAN": [0.4, 2.01]}, "top_over_the_lowest_form_eV": {"r²SCAN": 2.14}}, {"hop": 4, "between_forms": ["A", "C"], "atoms_that_move_A": [["Al", 3.88]], "Al_at_the_top": {"height_A": 0.82, "neighbours_A": {"N": [1.88, 1.96]}, "next_atom_beyond_those_A": 2.25, "Voronoi_volume_A3": 12.8, "Bader_charge_e": 2.12}, "top_over_its_two_ends_eV": {"r²SCAN": [2.65, 0.92]}, "top_over_the_lowest_form_eV": {"r²SCAN": 2.65}}], "lowest_route_along_[1-100]": {"hops_in_a_repeat": 4, "repeat_A": {"[1-100]": 5.09, "[11-2-3]": 0.0}, "highest_hop": 4, "migration_barrier_eV": {"r²SCAN": 2.65, "PBEsol": 2.52, "RPBE": 2.5}}, "lowest_route_along_[11-2-3]": {"hops_in_a_repeat": 2, "repeat_A": {"[1-100]": 0.0, "[11-2-3]": 4.12}, "highest_hop": 1, "migration_barrier_eV": {"r²SCAN": 0.81, "PBEsol": 0.67, "RPBE": 0.75}}}], "result": {"in the perfect crystal": {"migration_barrier_eV": {"r²SCAN": 2.73, "PBEsol": 2.67, "RPBE": 2.27}}, "along [1-100]": {"migration_barrier_eV": {"r²SCAN": 2.65, "PBEsol": 2.52, "RPBE": 2.5}}, "along [11-2-3]": {"migration_barrier_eV": {"r²SCAN": 0.81, "PBEsol": 0.67, "RPBE": 0.75}}, "segregation_energy_eV_negative_if_bound": {"r²SCAN": -9.44, "PBEsol": -9.3, "RPBE": -8.97}, "easiest_top_over_the_lowest_state_in_the_perfect_crystal_eV": {"r²SCAN": -8.63, "PBEsol": -8.63, "RPBE": -8.22}, "easiest_direction_less_the_perfect_crystal_eV": {"r²SCAN": -1.92, "PBEsol": -2.0, "RPBE": -1.52}, "agreement": "The methods agree on the sign. In r²SCAN, PBEsol and RPBE the migration barrier is lower along the boundary. They span 0.48 eV, or 24% of the largest.", "with_the_segregation_energy_counted": {"about": "That difference plus the segregation energy is the change in the activation energy of the flux that this defect carries, while it's dilute and in equilibrium with the perfect crystal. A strongly bound one soon fills its sites, and then gains less. Another defect may carry more.", "easiest_direction_less_the_perfect_crystal_eV": {"r²SCAN": -11.36, "PBEsol": -11.3, "RPBE": -10.49}, "agreement": "The methods agree on the sign. In r²SCAN, PBEsol and RPBE that flux has a lower activation energy along the boundary. They span 0.87 eV, or 8% of the largest."}, "log10_rates": {"about": "The common logarithm of (kT/h) exp(−E/kT), per second, with that migration barrier as E. The prefactor is assumed, and entropies and correlation are left out, so it may be off by a few powers of ten. It's for a defect that is already there.", "at_100_C": {"easiest direction": {"r²SCAN": 2.0, "PBEsol": 3.8, "RPBE": 2.8, "spread": 1.8}, "perfect crystal": {"r²SCAN": -24.0, "PBEsol": -23.2, "RPBE": -17.8, "spread": 6.2}}, "at_400_C": {"easiest direction": {"r²SCAN": 7.1, "PBEsol": 8.1, "RPBE": 7.5, "spread": 1.0}, "perfect crystal": {"r²SCAN": -7.3, "PBEsol": -6.8, "RPBE": -3.8, "spread": 3.5}}}}, "structures": {"of": "Al as an interstitial, at the boundary, relaxed in r²SCAN", "cell_A": [[5.0862, 8.2328, 0.0], [-5.0862, 8.2328, 0.0], [0.0, 0.0, 28.5734]], "boundary_at_z_A": 14.29, "symbols": "Ta N Ta Ta N Ta Ta N Ta Ta N Ta Ta N Ta Ta N Ta Ta N Ta Ta N Ta N N Ta N Ta N Ta N Ta N Ta N Ta N Ta Ta N Ta N N Ta N Ta Ta N Ta N N Ta N Ta N Ta N Ta N Ta N Ta N Ta Ta N Ta N N N N Ta N Ta N Ta N Ta N Ta N Ta N Ta Ta N Ta N N Ta N Ta Ta N Ta N N Ta N Ta N Ta N Ta N Ta N Ta N Ta Ta N Ta N N N N Ta N Ta N Ta N Ta N Ta N Ta N Ta Ta N Ta N N Ta N Ta Ta N Ta N N Ta N Ta N Ta N Ta N Ta N Ta N Ta Ta N Ta N N N N Ta N Ta N Ta N Ta N Ta N Ta N Ta Ta N Ta N N Ta N Ta Ta N Ta N N Ta N Ta N Ta N Ta N Ta N Ta N Ta Ta N Ta N N Al", "lowest_form_A": [[1.9, 0.88, 0.98], [2.83, 2.82, 1.04], [4.6, 1.99, 1.97], [0.49, 4.05, 26.61], [2.25, 0.76, 27.53], [3.19, 2.94, 27.6], [1.9, 5.0, 0.98], [2.83, 6.94, 1.04], [4.6, 6.11, 1.97], [0.49, 8.16, 26.61], [2.25, 4.88, 27.53], [3.19, 7.05, 27.6], [1.9, 9.11, 0.98], [2.83, 11.05, 1.04], [4.6, 10.22, 1.97], [0.49, 12.28, 26.61], [2.25, 8.99, 27.53], [3.19, 11.17, 27.6], [1.9, 13.23, 0.98], [2.83, 15.17, 1.04], [4.6, 14.34, 1.97], [0.49, 16.4, 26.61], [2.25, 13.11, 27.53], [3.19, 15.29, 27.6], [0.35, 3.99, 2.12], [2.86, 0.93, 3.0], [2.01, 3.0, 3.02], [0.29, 2.01, 4.05], [4.55, 4.08, 4.05], [2.84, 3.06, 5.08], [1.99, 1.0, 5.08], [0.28, 4.12, 6.11], [4.52, 2.06, 6.11], [2.81, 1.06, 7.14], [1.96, 3.11, 7.14], [0.26, 2.11, 8.17], [4.49, 0.04, 8.15], [2.78, 3.16, 9.2], [1.95, 1.09, 9.2], [4.47, 2.14, 10.21], [0.23, 0.09, 10.24], [1.93, 3.19, 11.26], [2.81, 1.16, 11.18], [0.19, 2.27, 12.16], [4.39, 0.12, 12.3], [2.74, 3.48, 13.28], [0.97, -0.04, 14.33], [3.21, 3.15, 15.27], [2.41, 1.17, 15.38], [0.68, 2.11, 16.33], [4.87, 0.07, 16.44], [2.34, 3.16, 17.33], [3.19, 1.06, 17.35], [4.86, 2.08, 18.36], [0.62, 0.01, 18.34], [2.3, 1.04, 19.39], [3.15, 3.1, 19.39], [4.83, -0.0, 20.42], [0.59, 2.05, 20.41], [2.27, 3.07, 21.44], [3.12, 1.01, 21.44], [4.8, 2.02, 22.47], [0.57, 4.08, 22.47], [2.25, 0.97, 23.5], [3.09, 3.03, 23.49], [0.54, 2.0, 24.53], [4.79, 4.05, 24.53], [3.08, 0.92, 25.55], [2.22, 2.98, 25.58], [4.74, 1.93, 26.46], [0.35, 8.11, 2.12], [2.86, 5.04, 3.0], [2.01, 7.11, 3.02], [0.29, 6.13, 4.04], [4.55, 8.19, 4.05], [2.84, 7.18, 5.08], [1.99, 5.12, 5.08], [0.28, 8.23, 6.1], [4.52, 6.18, 6.11], [2.81, 5.17, 7.14], [1.96, 7.23, 7.14], [0.26, 6.22, 8.16], [4.49, 4.16, 8.17], [2.78, 7.28, 9.19], [1.94, 5.21, 9.2], [4.48, 6.26, 10.24], [0.23, 4.21, 10.22], [1.87, 7.34, 11.23], [2.75, 5.28, 11.3], [0.2, 6.38, 12.14], [4.48, 4.2, 12.3], [2.62, 7.5, 13.2], [1.74, 5.42, 13.32], [3.28, 7.41, 15.15], [2.34, 5.44, 15.3], [0.63, 6.19, 16.31], [4.82, 4.18, 16.38], [2.33, 7.28, 17.3], [3.18, 5.22, 17.28], [4.86, 6.2, 18.34], [0.62, 4.14, 18.37], [2.31, 5.16, 19.38], [3.15, 7.22, 19.37], [4.83, 4.11, 20.41], [0.6, 6.17, 20.42], [2.28, 7.18, 21.44], [3.12, 5.12, 21.44], [4.8, 6.14, 22.47], [0.57, 8.2, 22.47], [2.25, 5.09, 23.49], [3.09, 7.15, 23.49], [0.54, 6.11, 24.53], [4.79, 8.17, 24.53], [3.08, 5.04, 25.55], [2.22, 7.09, 25.58], [4.74, 6.04, 26.46], [0.35, 12.22, 2.12], [2.86, 9.16, 3.0], [2.01, 11.23, 3.02], [0.29, 10.24, 4.04], [4.55, 12.31, 4.05], [2.84, 11.29, 5.08], [2.0, 9.24, 5.08], [0.28, 12.35, 6.11], [4.52, 10.29, 6.11], [2.81, 9.29, 7.14], [1.96, 11.35, 7.14], [0.26, 10.34, 8.16], [4.5, 8.28, 8.17], [2.78, 11.4, 9.19], [1.94, 9.34, 9.19], [4.47, 10.39, 10.23], [0.21, 8.33, 10.22], [1.9, 11.46, 11.25], [2.73, 9.42, 11.27], [0.22, 10.45, 12.15], [4.35, 8.31, 12.27], [2.73, 11.59, 13.23], [1.75, 9.48, 13.33], [3.3, 11.48, 15.22], [2.35, 9.49, 15.32], [0.6, 10.31, 16.27], [4.93, 8.32, 16.29], [2.32, 11.37, 17.3], [3.18, 9.34, 17.29], [4.85, 10.31, 18.38], [0.62, 8.25, 18.37], [2.31, 9.28, 19.38], [3.14, 11.32, 19.39], [4.83, 8.22, 20.41], [0.59, 10.28, 20.41], [2.27, 11.3, 21.44], [3.12, 9.24, 21.44], [4.8, 10.25, 22.47], [0.57, 12.31, 22.47], [2.25, 9.2, 23.49], [3.09, 11.26, 23.49], [0.54, 10.23, 24.53], [4.79, 12.28, 24.53], [3.08, 9.16, 25.55], [2.22, 11.21, 25.58], [4.74, 10.16, 26.46], [0.35, 16.34, 2.12], [2.86, 13.28, 3.0], [2.01, 15.35, 3.02], [0.29, 14.36, 4.05], [4.55, 16.43, 4.05], [2.84, 15.41, 5.08], [1.99, 13.35, 5.08], [0.28, 16.47, 6.11], [4.52, 14.41, 6.11], [2.81, 13.4, 7.14], [1.96, 15.46, 7.14], [0.25, 14.46, 8.17], [4.49, 12.4, 8.16], [2.78, 15.51, 9.19], [1.94, 13.46, 9.2], [4.46, 14.51, 10.21], [0.22, 12.45, 10.23], [1.9, 15.59, 11.31], [2.73, 13.54, 11.26], [0.24, 14.55, 12.21], [4.43, 12.52, 12.26], [2.68, 15.6, 13.3], [1.83, 13.53, 13.38], [3.39, 15.51, 15.29], [2.42, 13.5, 15.37], [0.67, 14.42, 16.26], [4.86, 12.45, 16.43], [2.34, 15.47, 17.33], [3.19, 13.42, 17.34], [4.87, 14.43, 18.38], [0.6, 12.36, 18.34], [2.29, 13.38, 19.39], [3.14, 15.44, 19.4], [4.83, 12.34, 20.42], [0.59, 14.4, 20.41], [2.27, 15.41, 21.44], [3.12, 13.35, 21.44], [4.8, 14.37, 22.47], [0.57, 16.43, 22.47], [2.25, 13.32, 23.5], [3.09, 15.38, 23.49], [0.54, 14.35, 24.53], [4.79, 16.4, 24.53], [3.08, 13.27, 25.55], [2.22, 15.32, 25.58], [4.74, 14.28, 26.46], [0.78, 2.81, 13.84]], "top_of_the_easiest_route_A": [[1.9, 0.88, 0.98], [2.83, 2.82, 1.04], [4.6, 1.99, 1.97], [0.49, 4.05, 26.61], [2.25, 0.76, 27.53], [3.19, 2.94, 27.6], [1.9, 5.0, 0.98], [2.83, 6.94, 1.04], [4.6, 6.11, 1.97], [0.49, 8.16, 26.61], [2.25, 4.88, 27.53], [3.19, 7.05, 27.6], [1.9, 9.11, 0.98], [2.83, 11.05, 1.04], [4.6, 10.22, 1.97], [0.49, 12.28, 26.61], [2.25, 8.99, 27.53], [3.19, 11.17, 27.6], [1.9, 13.23, 0.98], [2.83, 15.17, 1.04], [4.6, 14.34, 1.97], [0.49, 16.4, 26.61], [2.25, 13.11, 27.53], [3.19, 15.29, 27.6], [0.36, 3.99, 2.12], [2.88, 0.93, 3.0], [2.03, 3.0, 3.02], [0.32, 2.01, 4.04], [4.58, 4.07, 4.04], [2.88, 3.05, 5.08], [2.04, 1.0, 5.08], [0.34, 4.11, 6.1], [4.57, 2.05, 6.1], [2.88, 1.04, 7.13], [2.03, 3.1, 7.13], [0.34, 2.1, 8.16], [4.57, 0.04, 8.16], [2.88, 3.15, 9.18], [2.04, 1.09, 9.18], [4.57, 2.13, 10.21], [0.33, 0.08, 10.21], [2.01, 3.21, 11.24], [2.88, 1.15, 11.27], [0.36, 2.2, 12.16], [4.58, 0.07, 12.31], [2.79, 3.41, 13.22], [1.93, 1.2, 13.31], [3.07, 3.28, 15.3], [2.23, 1.26, 15.35], [0.51, 2.1, 16.27], [4.73, 0.08, 16.42], [2.2, 3.17, 17.34], [3.07, 1.1, 17.32], [4.75, 2.09, 18.38], [0.52, 0.02, 18.36], [2.21, 1.05, 19.39], [3.05, 3.1, 19.4], [4.75, -0.0, 20.42], [0.52, 2.06, 20.42], [2.21, 3.07, 21.45], [3.06, 1.01, 21.44], [4.75, 2.02, 22.47], [0.51, 4.08, 22.47], [2.21, 0.97, 23.5], [3.05, 3.04, 23.5], [0.5, 2.0, 24.53], [4.76, 4.05, 24.53], [3.06, 0.93, 25.55], [2.2, 2.98, 25.58], [4.72, 1.93, 26.46], [0.36, 8.1, 2.12], [2.88, 5.04, 3.0], [2.03, 7.11, 3.02], [0.32, 6.12, 4.04], [4.58, 8.19, 4.04], [2.88, 7.17, 5.08], [2.04, 5.12, 5.08], [0.34, 8.22, 6.1], [4.57, 6.17, 6.1], [2.88, 5.16, 7.13], [2.03, 7.22, 7.13], [0.33, 6.21, 8.16], [4.57, 4.16, 8.15], [2.87, 7.27, 9.18], [2.03, 5.21, 9.18], [4.58, 6.27, 10.19], [0.32, 4.19, 10.22], [2.02, 7.32, 11.24], [2.83, 5.3, 11.23], [0.35, 6.32, 12.16], [4.53, 4.33, 12.2], [2.86, 7.4, 13.23], [1.88, 5.33, 13.31], [3.23, 7.33, 15.28], [2.25, 5.41, 15.34], [0.48, 6.21, 16.27], [4.72, 4.22, 16.42], [2.22, 7.27, 17.32], [3.06, 5.23, 17.34], [4.77, 6.2, 18.36], [0.5, 4.14, 18.36], [2.21, 5.17, 19.4], [3.06, 7.22, 19.4], [4.75, 4.12, 20.42], [0.51, 6.17, 20.42], [2.21, 7.19, 21.45], [3.06, 5.13, 21.45], [4.75, 6.14, 22.47], [0.51, 8.2, 22.47], [2.21, 5.09, 23.5], [3.05, 7.15, 23.5], [0.5, 6.12, 24.53], [4.76, 8.17, 24.53], [3.06, 5.04, 25.55], [2.2, 7.09, 25.58], [4.72, 6.04, 26.46], [0.36, 12.22, 2.12], [2.88, 9.16, 3.0], [2.03, 11.23, 3.02], [0.32, 10.24, 4.04], [4.58, 12.31, 4.04], [2.88, 11.29, 5.08], [2.04, 9.23, 5.08], [0.34, 12.34, 6.1], [4.57, 10.29, 6.1], [2.88, 9.28, 7.13], [2.03, 11.34, 7.13], [0.33, 10.33, 8.16], [4.57, 8.28, 8.15], [2.88, 11.38, 9.19], [2.03, 9.32, 9.19], [4.58, 10.36, 10.22], [0.32, 8.32, 10.22], [2.03, 11.44, 11.25], [2.89, 9.38, 11.26], [0.34, 10.44, 12.16], [4.59, 8.31, 12.3], [2.85, 11.56, 13.24], [2.06, 9.36, 13.35], [3.17, 11.44, 15.27], [2.37, 9.4, 15.4], [0.57, 10.27, 16.32], [4.76, 8.32, 16.43], [2.22, 11.38, 17.32], [3.1, 9.31, 17.36], [4.77, 10.32, 18.36], [0.51, 8.25, 18.36], [2.21, 9.28, 19.4], [3.06, 11.34, 19.4], [4.75, 8.23, 20.42], [0.51, 10.29, 20.42], [2.21, 11.3, 21.45], [3.06, 9.24, 21.45], [4.75, 10.26, 22.47], [0.51, 12.32, 22.47], [2.21, 9.21, 23.5], [3.05, 11.27, 23.5], [0.5, 10.23, 24.53], [4.76, 12.28, 24.53], [3.06, 9.16, 25.55], [2.2, 11.21, 25.58], [4.72, 10.16, 26.46], [0.36, 16.34, 2.12], [2.88, 13.28, 3.0], [2.03, 15.34, 3.02], [0.32, 14.36, 4.04], [4.58, 16.42, 4.05], [2.88, 15.4, 5.08], [2.04, 13.35, 5.08], [0.34, 16.46, 6.1], [4.57, 14.4, 6.1], [2.88, 13.39, 7.13], [2.03, 15.45, 7.13], [0.34, 14.45, 8.15], [4.57, 12.38, 8.16], [2.88, 15.5, 9.19], [2.03, 13.44, 9.18], [4.58, 14.48, 10.22], [0.32, 12.43, 10.19], [2.03, 15.55, 11.25], [2.87, 13.49, 11.28], [0.36, 14.56, 12.14], [4.58, 12.43, 12.31], [2.83, 15.69, 13.24], [1.87, 13.53, 13.3], [3.18, 15.56, 15.27], [2.24, 13.62, 15.33], [0.5, 14.44, 16.28], [4.72, 12.46, 16.42], [2.21, 15.51, 17.31], [3.06, 13.44, 17.33], [4.76, 14.44, 18.35], [0.51, 12.37, 18.36], [2.21, 13.4, 19.39], [3.05, 15.45, 19.39], [4.75, 12.35, 20.42], [0.52, 14.4, 20.42], [2.21, 15.42, 21.44], [3.06, 13.36, 21.44], [4.75, 14.37, 22.47], [0.51, 16.43, 22.47], [2.21, 13.32, 23.5], [3.05, 15.38, 23.5], [0.5, 14.35, 24.53], [4.76, 16.4, 24.53], [3.06, 13.28, 25.55], [2.2, 15.33, 25.58], [4.72, 14.28, 26.46], [0.04, 10.86, 13.94]]}, "notes_on_the_results": {"doubts": ["For Al as an interstitial, at the boundary: its lowest form also has Ta of the clean cell over 0.7 Å from any site, as when the guest pushes an atom aside or takes its place."]}, "run_times": ["search for forms and paths on the learned potential PET-MAD (209 atoms): 2,528 s on 16 vCPUs (AMD EPYC).", "force constants on the learned potential PET-MAD, from which DFT's optimiser starts, 4 runs (209 atoms): 47 to 162 s each on 8 vCPUs (AMD EPYC, Intel Xeon).", "r²SCAN relaxations of forms, paths and saddles in the DFT code, 4 runs (209 atoms): 62 to 189 s each on one H100.", "search for forms and paths on the learned potential PET-MAD, 12 runs (129 to 209 atoms): 2 to 1,205 s each on 8 vCPUs (AMD EPYC, Intel Xeon).", "r²SCAN single point, with a search for lower electronic states, in the DFT code, 14 runs (129 to 433 atoms): 38 to 409 s each on one H100.", "PBEsol stresses of the perfect crystal, for its lattice, in the DFT code (2 atoms): 7 s on 16 vCPUs (AMD EPYC).", "PBEsol single point, with a search for lower electronic states, in the DFT code, 5 runs (129 to 209 atoms): 25 to 43 s each on one H100.", "RPBE stresses of the perfect crystal, for its lattice, in the DFT code (2 atoms): 10 s on 16 vCPUs (AMD EPYC).", "RPBE single point, with a search for lower electronic states, in the DFT code, 5 runs (129 to 209 atoms): 28 to 45 s each on one H100.", "r²SCAN single point, with a search for lower electronic states, in the DFT code, 2 runs (128 to 208 atoms): 491 to 5,314 s each on 16 vCPUs (AMD EPYC).", "PBEsol single point, with a search for lower electronic states, in the DFT code, 2 runs (128 to 208 atoms): 308 to 922 s each on 16 vCPUs (AMD EPYC).", "RPBE single point, with a search for lower electronic states, in the DFT code, 2 runs (128 to 208 atoms): 261 to 1,080 s each on 16 vCPUs (AMD EPYC).", "r²SCAN relaxations of forms, paths and saddles in the DFT code, 8 runs (129 atoms): 327 to 4,635 s each on 8 vCPUs (AMD EPYC 9755).", "r²SCAN relaxation (129 atoms): 221 s on 8 vCPUs (AMD EPYC).", "r²SCAN relaxation (433 atoms): 32 s on one H100."]}